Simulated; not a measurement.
{"material": "Pnma NiSi(001) on P-3m1 BaMg₂P₂(10-11)", "family": "metals on semiconductors and insulators", "design": {"substrate": "BaMg2P2", "film": "NiSi", "fit": 1}, "method": "One abrupt interface between two stoichiometric slabs in vacuum, at 0 K, with the film strained to the substrate. Indices are on the axes of each space group's standard setting. Each crystal was relaxed beforehand in r²SCAN+rVV10 in VASP. The learned potential PET-MAD ranked its faces and endings, and with D3 chose the arrangement, and but for magnetic metals and some other magnets set the film's thinning and inner displacements and each slab's far face, which DFT holds as they are. r²SCAN+rVV10 in our DFT code (PAW, 480 eV, dipole correction) relaxed up to 6 Å on each side of the interface, and the same atoms of each slab alone, for up to three pairs of endings. The values are those of the pair with the highest work of separation less the cost of its two cuts, which is the potential's less what the bare slabs gain in DFT. Band edges are those of the unstrained bulk crystals in HSE06, plus any spin–orbit shift from r²SCAN in VASP, lined up by the atoms' potentials in each slab's middle, and followed to the interface along any field there.", "check_against_measurements": {"summary": "The barriers were compared with published measurements on 249 pairs, whatever face was measured and with a pair's two barriers related by its measured gap, and were 0.45 eV off for electrons and 0.53 for holes (root mean square), with the largest misses on wide gaps. Their differences between two substrates under one metal beat predicting none, though for electrons only narrowly without the gaps of over 5 eV, but those between two metals on one substrate didn't: they were 0.44 eV off against 0.38, though 70% of those measured at 0.2 eV or more had the right sign. The works were compared with those of 62 pairs, mostly from liquid drops on ceramics or glass and then raised by 28% (the median by which the solid metals' calculated surface energies exceed their liquids' measured surface tensions), and were 0.76 J/m² too high on average, most of all on nitrides, SiC and diamond, and their differences were worse than predicting none (1.04 against 0.54 J/m²). The dipole is unchecked. Where two metals' barriers were calculated to differ by 0.65 eV or more, the measured difference was typically a third of that, so a ranking of metals is the calculation's, and may not hold in real contacts. The 25 electron barriers that were calculated at 0.6 eV or less, with 1.5 eV or more for holes, were 0.5 eV too low on average. About a fifth of the library was added after this comparison: most of its magnets, ordered alloys and semimetals, every crystal of over 24 atoms, and those with Pr, Nd or a noble gas. Eleven electron barriers with those metals, seven of them Cr's, were then 0.77 eV off, or 0.43 without Cr on BN, which was 2.2 eV too low. Three more were stopped unfinished.", "properties": {"electron barrier": {"bar": "missed, with an error in a change of substrate of 0.63 eV, against a bar of 0.40 and 1.31 for predicting no change", "least_change_taken_as_resolved": "0.65 eV"}, "hole barrier": {"bar": "missed, with an error in a change of substrate of 0.80 eV, against a bar of 0.40 and 1.71 for predicting no change", "least_change_taken_as_resolved": "0.8 eV"}}, "failed": {"a barrier's change between two metals on one substrate": "an error of 0.44 eV, against a bar of 0.40 and 0.38 for predicting no change", "work of separation": "an error in a change of 1.04 J/m², against a bar of 0.45 and 0.54 for predicting no change"}}, "known_limit": "Against measurements of liquid metals on crystals with a gap, this method's works of separation did worse than predicting no change. They are those of ideal, clean faces, and can be many times the measured ones, above all on diamond, SiC and nitrides.", "warnings": ["Nothing tests how far the two crystals would react in time, or whether this interface could be grown. Other faces, endings or oxygen contents can give very different values."], "caution": "Some of these results are doubtful; see the notes after them.", "substrate": {"formula": "BaMg2P2", "space_group": "P-3m1", "lattice_lengths_A": [4.35, 4.35, 7.578], "face": "(10-11)", "cells_in_the_ending": 1, "outer_planes_before_relaxing": "Mg, BaP at 0.9 Å, P at 1.2 Å, Mg at 2.0 Å", "on_the_relaxed_bare_face": "each element's outermost atom lies at a depth of 0.0 Å for Mg, 0.4 Å for P and 0.5 Å for Ba", "hse06_gap_eV": 1.76, "r2scan_rvv10_gap_without_spin_orbit_coupling_eV": 1.44, "spin_orbit_coupling_included": true, "bare_ionisation_energy_eV": 4.0, "bare_electron_affinity_eV": 2.24}, "film": {"formula": "NiSi", "space_group": "Pnma", "lattice_lengths_A": [5.109, 3.329, 5.567], "face": "(001)", "cells_in_the_ending": 1, "outer_planes_before_relaxing": "Si, Ni at 0.6 Å, Ni at 1.3 Å, Si at 1.9 Å", "on_the_relaxed_bare_face": "each element's outermost atom lies at a depth of 0.0 Å for Si and 0.5 Å for Ni", "note": "The lattice lengths are the unstrained crystal's, and the bare levels the strained film's.", "bare_work_function_eV": 4.65}, "fit": "4 cells of NiSi(001) on 2 of BaMg₂P₂(10-11), with [120] along [1-210], in 73.6 Å² and 150 atoms; the film is strained by +4.6% and +3.5% in the plane and −5.0% along its normal", "values": {"electron_barrier_eV": 0.09, "hole_barrier_eV": 1.67, "work_of_separation_J_per_m2": 1.32, "shortest_distance_across_A": 2.38, "interface_dipole_eV": 2.32}, "standard_errors": {"electron_barrier_eV": 0.2, "hole_barrier_eV": 0.2, "interface_dipole_eV": 0.2}, "definitions": {"electron_barrier_eV": "The substrate's conduction edge less the Fermi level.", "hole_barrier_eV": "The Fermi level less the substrate's valence edge.", "work_of_separation_J_per_m2": "The energy to part the interface into two relaxed slabs, with the film still strained.", "shortest_distance_across_A": "The shortest distance between an atom of the substrate and one of the film.", "interface_dipole_eV": "How far joining raises the film's levels against the substrate's, from where a common vacuum level puts them.", "standard_errors": "Rough allowances for tied endings, a field in a slab, charge in r²SCAN's bands or a semimetal's gap on the k-mesh. They aren't statistical, and leave out the method's own error."}, "search": ["the learned potential PET-MAD, with D3's dispersion, relaxed 32 placings, and has a work of separation of 1.40 J/m² for this one", "BaMg₂P₂ ends, before relaxing and in one cell of its face, in Mg, BaP at 0.9 Å, P at 1.2 Å, Mg at 2.0 Å", "NiSi ends, before relaxing and in one cell of its face, in Si, Ni at 0.6 Å, Ni at 1.3 Å, Si at 1.9 Å"], "other_endings": [], "bonding": "shortest distance across 2.38 Å (Si–P, the film's atom first); contacts within 1.17 times their covalent radii and 0.7 Å of both atoms' shortest: Si–P 4.1 per nm² at 2.38–2.49 Å, Ni–Mg 4.1 per nm² at 2.51–2.80 Å, Si–Mg 6.8 per nm² at 2.75–2.92 Å, Si–Ba 4.1 per nm² at 3.17–3.57 Å, Ni–Ba 8.1 per nm² at 3.29–3.73 Å", "structure": {"cell_A": [[-8.7, 0.0, 0.0], [-2.175, -8.463, 0.0], [0.0, 0.0, 48.0]], "symbols": "Mg P Ba P Mg Mg P Ba P Mg Mg P Ba P Mg Mg P Ba P Mg Mg P Ba P Mg Mg P Ba P Mg Mg P Ba P Mg Mg P Ba P Mg Mg P Ba P Mg Mg P Ba P Mg Mg P Ba P Mg Mg P Ba P Mg Mg P Ba P Mg Mg P Ba P Mg Si Ni Ni Si Si Ni Ni Si Si Ni Ni Si Si Ni Ni Si Si Ni Ni Si Si Ni Ni Si Si Ni Ni Si Si Ni Ni Si Si Ni Ni Si Si Ni Ni Si Si Ni Ni Si Si Ni Ni Si Si Ni Ni Si Si Ni Ni Si Si Ni Ni Si Si Ni Ni Si Si Ni Ni Si Si Ni Ni Si Si Ni Ni Si Si Ni Ni Si", "substrate_atoms": 70, "positions_from_the_learned_potential_A": [[-6.52, -5.28, 6.58], [-4.35, -4.05, 6.98], [-6.52, -1.57, 7.09], [-6.52, -7.64, 7.43], [-4.35, -6.47, 8.25], [-4.35, -3.61, 9.56], [-6.53, -2.36, 10.32], [-6.53, -8.39, 10.57], [-4.35, -5.94, 10.78], [-6.52, -4.71, 11.53], [-6.52, -1.92, 12.95], [-4.35, -0.69, 13.74], [-4.35, -6.71, 13.93], [-6.52, -4.27, 14.12], [-4.35, -3.03, 14.9], [-4.35, -0.25, 16.32], [-4.35, -7.47, 17.11], [-6.52, -5.03, 17.3], [-4.35, -2.59, 17.49], [-6.52, -1.35, 18.28], [-4.35, -7.03, 19.7], [-6.52, -5.79, 20.48], [-4.35, -3.35, 20.67], [-6.52, -0.91, 20.86], [-6.52, -8.14, 21.65], [-6.52, -5.36, 23.07], [-4.34, -4.13, 23.82], [-6.52, -1.65, 23.95], [-6.51, -7.71, 24.3], [-4.36, -6.46, 24.97], [-4.4, -3.6, 26.32], [-6.55, -2.31, 26.95], [-4.33, -0.13, 27.75], [-4.41, -5.89, 27.56], [-6.54, -4.36, 28.25], [-2.17, -5.28, 6.58], [-8.7, -4.05, 6.98], [-2.17, -1.57, 7.09], [-2.17, -7.64, 7.43], [-8.7, -6.47, 8.25], [-8.7, -3.61, 9.56], [-2.18, -2.36, 10.32], [-2.18, -8.39, 10.57], [-8.7, -5.94, 10.78], [-2.17, -4.71, 11.53], [-2.17, -1.92, 12.95], [-8.7, -0.69, 13.74], [-8.7, -6.71, 13.93], [-2.17, -4.27, 14.12], [-8.7, -3.03, 14.9], [-8.7, -0.25, 16.32], [-8.7, -7.47, 17.11], [-2.17, -5.03, 17.3], [-8.7, -2.59, 17.49], [-2.17, -1.35, 18.28], [-8.7, -7.03, 19.7], [-2.17, -5.79, 20.48], [-8.7, -3.35, 20.67], [-2.17, -0.91, 20.86], [-2.17, -8.14, 21.65], [-2.17, -5.36, 23.07], [-8.72, -4.16, 23.88], [-2.19, -1.65, 24.03], [-2.18, -7.69, 24.29], [-8.67, -6.52, 25.03], [-8.66, -3.62, 26.36], [-2.18, -2.52, 27.22], [-0.05, -0.04, 27.42], [-8.62, -6.04, 27.77], [-2.14, -4.88, 28.26], [-3.12, -6.92, 41.42], [-5.38, -6.81, 41.33], [-7.04, -4.66, 40.69], [-4.71, -4.86, 40.32], [-4.89, -7.45, 39.19], [-2.53, -7.69, 38.82], [-4.18, -5.54, 38.11], [-6.57, -5.27, 37.62], [-3.1, -6.95, 36.65], [-5.49, -6.66, 36.17], [-7.12, -4.55, 35.47], [-4.73, -4.83, 34.98], [-4.93, -7.4, 34.0], [-2.55, -7.64, 33.52], [-4.12, -5.56, 32.81], [-6.49, -5.58, 32.69], [-3.08, -6.86, 31.26], [-5.54, -6.93, 30.94], [-6.5, -4.51, 30.74], [-4.46, -5.23, 29.83], [-9.1, -4.8, 41.42], [-2.66, -4.69, 41.33], [-4.32, -2.54, 40.69], [-1.99, -2.74, 40.32], [-2.17, -5.34, 39.19], [-8.51, -5.57, 38.82], [-1.46, -3.43, 38.11], [-3.85, -3.15, 37.62], [-9.08, -4.83, 36.65], [-2.77, -4.55, 36.17], [-4.41, -2.43, 35.47], [-2.01, -2.72, 34.98], [-2.21, -5.26, 34.03], [-8.56, -5.5, 33.59], [-1.38, -3.46, 32.88], [-3.66, -3.26, 32.43], [-8.86, -4.77, 31.37], [-2.49, -4.49, 30.79], [-4.46, -2.92, 30.34], [-2.29, -2.42, 29.6], [-6.38, -2.69, 41.42], [-8.64, -2.57, 41.33], [-1.6, -0.42, 40.69], [-7.97, -0.63, 40.32], [-8.15, -3.22, 39.19], [-5.79, -3.46, 38.82], [-7.44, -1.31, 38.11], [-1.13, -1.03, 37.62], [-6.36, -2.72, 36.65], [-8.75, -2.43, 36.17], [-1.69, -0.31, 35.47], [-7.99, -0.6, 34.98], [-8.14, -3.09, 34.01], [-5.78, -3.48, 33.37], [-7.44, -1.2, 32.76], [-1.1, -1.12, 32.47], [-6.5, -2.32, 31.04], [-8.94, -2.49, 30.82], [-1.63, -0.37, 30.39], [-8.03, -0.44, 30.47], [-3.66, -0.57, 41.42], [-5.93, -0.46, 41.33], [-9.76, -6.77, 40.69], [-7.43, -6.98, 40.32], [-5.43, -1.1, 39.19], [-3.07, -1.34, 38.82], [-6.9, -7.66, 38.11], [-9.29, -7.38, 37.62], [-3.64, -0.6, 36.65], [-6.04, -0.32, 36.17], [-9.84, -6.66, 35.47], [-7.45, -6.95, 34.98], [-5.51, -1.11, 34.03], [-3.1, -1.34, 33.51], [-6.88, -7.82, 32.9], [-9.25, -7.28, 32.38], [-3.71, -0.83, 31.27], [-5.85, -0.02, 30.82], [-9.74, -6.61, 30.17], [-7.53, -6.36, 29.94]], "relaxed_positions_A": [[-6.52, -5.28, 6.58], [-4.35, -4.05, 6.98], [-6.52, -1.57, 7.09], [-6.52, -7.64, 7.43], [-4.35, -6.47, 8.25], [-4.35, -3.61, 9.56], [-6.53, -2.36, 10.32], [-6.53, -8.39, 10.57], [-4.35, -5.94, 10.78], [-6.52, -4.71, 11.53], [-6.52, -1.92, 12.95], [-4.35, -0.69, 13.74], [-4.35, -6.71, 13.93], [-6.52, -4.27, 14.12], [-4.35, -3.03, 14.9], [-4.35, -0.25, 16.32], [-4.35, -7.47, 17.11], [-6.52, -5.03, 17.3], [-4.35, -2.59, 17.49], [-6.52, -1.35, 18.28], [-4.35, -7.03, 19.7], [-6.52, -5.79, 20.48], [-4.35, -3.35, 20.67], [-6.52, -0.91, 20.86], [-6.52, -8.14, 21.65], [-6.52, -5.36, 23.07], [-4.35, -4.1, 23.82], [-6.53, -1.63, 24.05], [-6.52, -7.7, 24.27], [-4.37, -6.45, 24.98], [-4.34, -3.61, 26.36], [-6.58, -2.36, 27.15], [-4.26, -0.07, 27.8], [-4.36, -5.88, 27.55], [-6.56, -4.72, 28.08], [-2.17, -5.28, 6.58], [-8.7, -4.05, 6.98], [-2.17, -1.57, 7.09], [-2.17, -7.64, 7.43], [-8.7, -6.47, 8.25], [-8.7, -3.61, 9.56], [-2.18, -2.36, 10.32], [-2.18, -8.39, 10.57], [-8.7, -5.94, 10.78], [-2.17, -4.71, 11.53], [-2.17, -1.92, 12.95], [-8.7, -0.69, 13.74], [-8.7, -6.71, 13.93], [-2.17, -4.27, 14.12], [-8.7, -3.03, 14.9], [-8.7, -0.25, 16.32], [-8.7, -7.47, 17.11], [-2.17, -5.03, 17.3], [-8.7, -2.59, 17.49], [-2.17, -1.35, 18.28], [-8.7, -7.03, 19.7], [-2.17, -5.79, 20.48], [-8.7, -3.35, 20.67], [-2.17, -0.91, 20.86], [-2.17, -8.14, 21.65], [-2.17, -5.36, 23.07], [-8.71, -4.14, 23.87], [-2.19, -1.64, 24.07], [-2.19, -7.69, 24.26], [-8.68, -6.52, 25.04], [-8.75, -3.67, 26.4], [-2.2, -2.49, 27.23], [-0.07, -0.02, 27.52], [-8.69, -6.08, 27.66], [-2.11, -4.88, 28.34], [-3.06, -6.95, 41.38], [-5.32, -6.84, 41.3], [-6.97, -4.69, 40.65], [-4.64, -4.9, 40.29], [-4.82, -7.49, 39.16], [-2.46, -7.72, 38.78], [-4.12, -5.58, 38.07], [-6.5, -5.3, 37.58], [-3.04, -6.98, 36.62], [-5.43, -6.7, 36.13], [-7.06, -4.58, 35.43], [-4.67, -4.87, 34.95], [-4.88, -7.42, 33.96], [-2.5, -7.67, 33.46], [-4.07, -5.58, 32.81], [-6.45, -5.49, 32.53], [-3.09, -6.83, 31.19], [-5.5, -6.88, 30.9], [-6.63, -4.3, 30.57], [-4.5, -5.11, 29.91], [-9.04, -4.84, 41.38], [-2.6, -4.72, 41.3], [-4.25, -2.57, 40.65], [-1.92, -2.78, 40.29], [-2.1, -5.37, 39.16], [-8.45, -5.61, 38.78], [-1.4, -3.46, 38.07], [-3.79, -3.19, 37.58], [-9.02, -4.87, 36.62], [-2.71, -4.58, 36.13], [-4.34, -2.47, 35.43], [-1.95, -2.75, 34.95], [-2.14, -5.31, 33.99], [-8.5, -5.57, 33.53], [-1.35, -3.49, 32.83], [-3.69, -3.23, 32.38], [-8.87, -4.78, 31.31], [-2.51, -4.45, 30.78], [-4.56, -2.79, 30.32], [-2.33, -2.4, 29.6], [-6.32, -2.72, 41.38], [-8.58, -2.61, 41.3], [-1.54, -0.46, 40.65], [-7.91, -0.66, 40.29], [-8.08, -3.26, 39.16], [-5.73, -3.49, 38.78], [-7.38, -1.35, 38.07], [-1.07, -1.07, 37.58], [-6.3, -2.75, 36.62], [-8.69, -2.47, 36.13], [-1.62, -0.35, 35.43], [-7.93, -0.64, 34.95], [-8.05, -3.15, 33.94], [-5.7, -3.54, 33.42], [-7.38, -1.28, 32.72], [-0.98, -1.21, 32.45], [-6.68, -2.22, 29.57], [-8.92, -2.57, 30.66], [-1.64, -0.38, 30.43], [-8.05, -0.48, 30.58], [-3.6, -0.61, 41.38], [-5.86, -0.49, 41.3], [-9.69, -6.81, 40.65], [-7.36, -7.01, 40.29], [-5.37, -1.14, 39.16], [-3.01, -1.38, 38.78], [-6.84, -7.7, 38.07], [-9.22, -7.42, 37.58], [-3.58, -0.64, 36.62], [-5.97, -0.35, 36.13], [-9.78, -6.7, 35.43], [-7.39, -6.98, 34.95], [-5.44, -1.16, 33.95], [-3.0, -1.34, 33.47], [-6.87, -7.79, 32.83], [-9.18, -7.39, 32.35], [-3.71, -0.8, 31.25], [-5.83, -0.16, 30.7], [-9.74, -6.66, 30.21], [-7.53, -6.41, 30.02]], "largest_force_eV_per_A": 0.022}, "notes_on_the_results": {"warnings": ["The Fermi level has reached r²SCAN's own conduction band, whose carriers hold it back, so the barriers are less sure. The edges are read just behind the relaxed atoms.", "The joined cell has rearranged, moving an atom of Si in NiSi by 1.9 Å, and another search could end elsewhere."]}, "run_times": ["structure search with the learned potential PET-MAD and D3 (150 atoms): 217 s on 16 vCPUs (Intel Xeon).", "r²SCAN+rVV10 potentials and edges of a bulk crystal in our DFT code (5 atoms): 4 s on 16 vCPUs (AMD EPYC).", "HSE06 band edges of a bulk crystal in our DFT code (5 atoms): 8 s on 16 vCPUs (AMD EPYC).", "r²SCAN+rVV10 relaxation of a slab in our DFT code, 3 runs (70 to 150 atoms): 31 to 1,045 s each on 16 vCPUs (Intel Xeon).", "r²SCAN+rVV10 single point of a slab in our DFT code, 3 runs (70 to 150 atoms): 80 to 384 s each on 16 vCPUs (Intel Xeon)."]}